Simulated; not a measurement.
{"material": "R-3c AlF₃(10-14) on Amm2 BaTiO₃(010)", "family": "junctions of semiconductors and insulators", "design": {"substrate": "BaTiO3 Amm2", "film": "AlF3", "fit": 1}, "method": "One abrupt interface between two stoichiometric slabs in vacuum, at 0 K, with the film strained to the substrate. Indices are on the axes of each space group's standard setting. Each crystal was relaxed beforehand in r²SCAN+rVV10 in VASP. The learned potential PET-MAD ranked its faces and endings, and with D3 chose the arrangement, and but for magnetic metals and some other magnets set the film's thinning and inner displacements and each slab's far face, which DFT holds as they are. r²SCAN+rVV10 in our DFT code (PAW, 480 eV, dipole correction) relaxed up to 6 Å on each side of the interface, and the same atoms of each slab alone, for up to three pairs of endings. The values are those of the pair with the highest work of separation less the cost of its two cuts, which is the potential's less what the bare slabs gain in DFT. Band edges are those of the unstrained bulk crystals in HSE06, plus any spin–orbit shift from r²SCAN in VASP, lined up by the atoms' potentials in each slab's middle, and followed to the interface along any field there.", "check_against_measurements": {"summary": "The valence offsets were compared with published measurements on 103 pairs, whatever face was measured, and the conduction offsets on 40, many of them derived from measured gaps. They were 0.91 and 0.93 eV off (root mean square). Half of the valence offsets were within 0.38 eV, but 19 missed by over 1 eV, and the worst by 3.9 eV. Sorted afterwards, those with a face that is said to be made neutral by a partly filled plane, or with a warning of a field, did no better than predicting no change, and those with a gap of over 6 eV were about 1.2 eV off. The work and the dipole are unchecked. About a fifth of the library was added after this comparison: most of its magnets, ordered alloys and semimetals, every crystal of over 24 atoms, and those with Pr, Nd or a noble gas.", "properties": {"valence offset": {"bar": "missed, with a mean error in a change of 0.92 eV, against a bar of 0.35 and 1.76 for predicting no change", "least_change_taken_as_resolved": "0.95 eV"}, "conduction offset": {"bar": "missed, with a mean error in a change of 0.70 eV, against a bar of 0.35 and 1.42 for predicting no change", "least_change_taken_as_resolved": "0.95 eV"}}}, "known_limit": "Our DFT code often warns that a k-mesh, which is shifted off Γ, lacks the crystal's symmetry. For 107 bulk crystals with that warning, the HSE06 gaps were within 0.1 eV of VASP's. Its effect on the slabs is untested.", "warnings": ["Nothing tests how far the two crystals would react in time, or whether this interface could be grown. Other faces, endings or oxygen contents can give very different values."], "caution": "Some of these results are doubtful; see the notes after them.", "substrate": {"formula": "BaTiO3", "space_group": "Amm2", "lattice_lengths_A": [3.972, 5.668, 5.683], "face": "(010)", "cells_in_the_ending": 1, "outer_planes_before_relaxing": "O, BaTiO at 1.4 Å, O₂ at 2.8 Å (the cut goes through a plane of O₂, and leaves it partly filled, with O)", "on_the_relaxed_bare_face": "each element's outermost atom lies at a depth of 0.0 Å for O, 1.1 Å for Ba and 1.2 Å for Ti", "hse06_gap_eV": 3.52, "r2scan_rvv10_gap_without_spin_orbit_coupling_eV": 2.44, "spin_orbit_coupling_included": true, "bare_ionisation_energy_eV": 6.99, "bare_electron_affinity_eV": 3.47}, "film": {"formula": "AlF3", "space_group": "R-3c", "lattice_lengths_A": [4.795, 4.795, 12.48], "face": "(10-14)", "cells_in_the_ending": 1, "outer_planes_before_relaxing": "F₂, Al₂F₂ at 1.0 Å, F₂ at 2.0 Å, F₂ at 2.5 Å", "on_the_relaxed_bare_face": "each element's outermost atom lies at a depth of 0.0 Å for F and 1.5 Å for Al", "note": "The lattice lengths are the unstrained crystal's, and the bare levels the strained film's.", "hse06_gap_eV": 10.75, "r2scan_rvv10_gap_without_spin_orbit_coupling_eV": 9.22, "spin_orbit_coupling_included": false, "bare_ionisation_energy_eV": 14.29, "bare_electron_affinity_eV": 3.54}, "fit": "2 cells of AlF₃(10-14) on 3 of BaTiO₃(010), with [20-2-1] along [10-1], in 67.7 Å² and 233 atoms; the film is strained by +2.0% and −0.1% in the plane and −0.7% along its normal", "values": {"valence_offset_eV": -4.07, "conduction_offset_eV": 3.16, "work_of_separation_J_per_m2": 1.34, "shortest_distance_across_A": 1.82, "interface_dipole_eV": 3.23, "alignment": "straddling (type I), with the lower conduction edge in BaTiO₃ and the higher valence edge in BaTiO₃"}, "standard_errors": {}, "definitions": {"valence_offset_eV": "The film's valence edge less the substrate's.", "conduction_offset_eV": "The film's conduction edge less the substrate's.", "work_of_separation_J_per_m2": "The energy to part the interface into two relaxed slabs, with the film still strained.", "shortest_distance_across_A": "The shortest distance between an atom of the substrate and one of the film.", "interface_dipole_eV": "How far joining raises the film's levels against the substrate's, from where a common vacuum level puts them."}, "search": ["the learned potential PET-MAD, with D3's dispersion, relaxed 48 placings of 3 pairs of endings, and has a work of separation of 1.35 J/m² for this one", "BaTiO₃ ends, before relaxing and in one cell of its face, in O, BaTiO at 1.4 Å, O₂ at 2.8 Å (the cut goes through a plane of O₂, and leaves it partly filled, with O)", "AlF₃ ends, before relaxing and in one cell of its face, in F₂, Al₂F₂ at 1.0 Å, F₂ at 2.0 Å, F₂ at 2.5 Å"], "other_endings": ["in the same DFT with AlF₃ ending in F, F at 0.5 Å, Al₂F₂ at 1.5 Å, F₂ at 2.5 Å (the cut goes through a plane of F₂, and leaves it partly filled, with F), which ranks 0.11 J/m² behind: valence offset −4.14 eV, conduction offset +3.09 eV, dipole +3.10 eV and work of separation 1.22 J/m², with a bare ionisation energy of 14.22 eV for AlF₃ and Al–O nearest across (its joined cell's furthest atom, of F, moved 1.94 Å; less sure, for a rearranged joined cell and a rearranged bare slab)", "in the same DFT with AlF₃ ending in F₂, Al₂F₂ at 1.5 Å, F₂ at 2.5 Å, F₂ at 3.0 Å, which ranks 0.21 J/m² behind: valence offset −3.92 eV, conduction offset +3.32 eV, dipole +3.35 eV and work of separation 1.13 J/m², with a bare ionisation energy of 14.26 eV for AlF₃ and Al–O nearest across (its joined cell's furthest atom, of F, moved 1.59 Å; less sure, for a rearranged joined cell and a rearranged bare slab)"], "bonding": "shortest distance across 1.82 Å (Al–O, the film's atom first); contacts within 1.17 times their covalent radii and 0.7 Å of both atoms' shortest: Al–O 3.0 per nm² at 1.82–1.86 Å, F–Ti 3.0 per nm² at 2.20–2.27 Å, F–Ba 7.4 per nm² at 2.49–2.99 Å", "structure": {"cell_A": [[3.972, 5.683, 0.0], [-7.943, 5.683, 0.0], [0.0, 0.0, 53.76]], "symbols": "O Ba Ti O O O Ba Ti O O O Ba Ti O O O Ba Ti O O O Ba Ti O O O Ba Ti O O O Ba Ti O O O Ba Ti O O O Ba Ti O O O Ba Ti O O O Ba Ti O O O Ba Ti O O O Ba Ti O O O Ba Ti O O O Ba Ti O O O Ba Ti O O O Ba Ti O O O Ba Ti O O O Ba Ti O O O Ba Ti O O O Ba Ti O O F F Al Al F F F F F F Al Al F F F F F F Al Al F F F F F F Al Al F F F F F F Al Al F F F F F F Al Al F F F F F F Al Al F F F F F F Al Al F F F F F F Al Al F F F F F F Al Al F F F F F F Al Al F F F F F F Al Al F F F F F F Al Al F F F F F F Al Al F F F F F F Al Al F F F F F F Al Al F F F F", "substrate_atoms": 105, "positions_from_the_learned_potential_A": [[-1.99, 7.1, 6.79], [-3.97, 5.69, 7.84], [-1.98, 8.31, 8.03], [-3.98, 8.7, 7.94], [-1.99, 7.2, 9.45], [-5.96, 4.43, 9.33], [-3.97, 8.54, 10.83], [-5.95, 5.6, 10.77], [-3.97, 5.75, 10.78], [-5.96, 4.35, 12.19], [-1.99, 7.2, 12.24], [-3.97, 5.69, 13.63], [-1.99, 8.47, 13.63], [-3.97, 8.6, 13.63], [-1.99, 7.2, 15.03], [-5.96, 4.35, 15.07], [-3.97, 8.53, 16.47], [-5.96, 5.62, 16.47], [-3.97, 5.76, 16.47], [-5.96, 4.35, 17.86], [-1.99, 7.2, 17.91], [-3.97, 5.69, 19.3], [-1.99, 8.47, 19.3], [-3.97, 8.6, 19.3], [-2.0, 7.22, 20.68], [-5.96, 4.36, 20.79], [-3.99, 8.55, 22.14], [-5.93, 5.6, 22.17], [-4.0, 5.77, 22.16], [-5.97, 4.42, 23.64], [-1.99, 7.15, 23.59], [-3.93, 5.77, 25.07], [-1.98, 8.41, 24.88], [-3.88, 8.62, 24.98], [-1.78, 7.45, 26.42], [-5.96, 7.1, 6.79], [0.0, 0.01, 7.84], [-5.95, 8.31, 8.03], [-0.0, 3.01, 7.94], [-5.96, 7.2, 9.45], [1.98, 4.43, 9.33], [0.0, 2.85, 10.83], [1.99, 5.6, 10.77], [-0.0, 0.06, 10.78], [1.99, 4.35, 12.19], [-5.96, 7.2, 12.24], [0.0, 0.01, 13.63], [-5.96, 8.47, 13.63], [0.0, 2.92, 13.63], [-5.96, 7.2, 15.03], [1.99, 4.35, 15.07], [0.0, 2.85, 16.47], [1.99, 5.62, 16.47], [0.0, 0.08, 16.47], [1.99, 4.35, 17.86], [-5.96, 7.2, 17.91], [0.0, 0.01, 19.3], [-5.96, 8.47, 19.3], [0.0, 2.92, 19.3], [-5.95, 7.21, 20.7], [2.0, 4.35, 20.76], [0.02, 2.85, 22.13], [2.02, 5.63, 22.18], [0.01, 0.09, 22.16], [2.02, 4.4, 23.59], [-5.91, 7.19, 23.64], [-0.06, 0.08, 25.06], [-6.0, 8.38, 25.01], [0.09, 2.92, 24.94], [-5.95, 7.12, 26.41], [1.98, 7.1, 6.79], [0.0, 5.69, 7.84], [-1.98, 2.63, 8.03], [-3.98, 3.01, 7.94], [-1.99, 1.51, 9.45], [-1.99, 4.43, 9.33], [-3.97, 2.85, 10.83], [-1.98, 5.6, 10.77], [-0.0, 5.75, 10.78], [-1.99, 4.35, 12.19], [-1.99, 1.51, 12.24], [0.0, 5.69, 13.63], [-1.99, 2.78, 13.63], [-3.97, 2.92, 13.63], [-1.99, 1.51, 15.03], [-1.99, 4.35, 15.07], [-3.97, 2.85, 16.47], [-1.99, 5.62, 16.47], [-0.0, 5.76, 16.47], [-1.99, 4.35, 17.86], [-1.99, 1.51, 17.91], [0.0, 5.69, 19.3], [-1.99, 2.78, 19.3], [-3.97, 2.92, 19.3], [-1.98, 1.52, 20.64], [-2.0, 4.35, 20.73], [-3.97, 2.84, 22.09], [-1.96, 5.59, 22.13], [-0.02, 5.75, 22.11], [-1.99, 4.41, 23.52], [-2.0, 1.55, 23.39], [-0.05, 5.58, 24.99], [-2.13, 2.66, 24.92], [-4.01, 3.07, 24.81], [1.77, 7.02, 25.94], [-0.72, 3.97, 46.97], [2.13, 6.21, 46.97], [1.63, 6.37, 45.42], [-0.38, 3.54, 45.42], [-1.75, 2.38, 45.27], [1.02, 4.68, 45.29], [0.65, 2.34, 44.56], [0.16, 6.91, 44.55], [2.64, 6.01, 44.0], [-1.04, 4.38, 44.0], [-2.44, 4.84, 43.01], [-0.44, 7.67, 43.01], [2.14, 3.7, 42.97], [-3.03, 3.14, 42.99], [0.53, 6.49, 42.04], [0.1, 2.53, 42.04], [-1.49, 4.47, 41.52], [2.89, 5.62, 41.52], [1.47, 6.15, 40.52], [-0.52, 3.31, 40.53], [-1.9, 2.16, 40.52], [0.87, 4.45, 40.54], [0.45, 2.15, 39.54], [0.04, 6.68, 39.54], [2.42, 5.78, 39.04], [-1.17, 4.1, 39.04], [-2.59, 4.61, 38.05], [-0.6, 7.46, 38.05], [1.99, 3.46, 38.04], [-3.18, 2.91, 38.06], [0.37, 6.29, 37.06], [-0.04, 2.3, 37.07], [-1.64, 4.24, 36.56], [2.72, 5.4, 36.57], [1.3, 5.92, 35.57], [-0.68, 3.08, 35.58], [-2.06, 1.93, 35.57], [0.7, 4.22, 35.59], [0.29, 1.91, 34.59], [-0.12, 6.44, 34.59], [2.25, 5.55, 34.09], [-1.33, 3.86, 34.09], [-2.75, 4.38, 33.1], [-0.76, 7.22, 33.1], [1.83, 3.23, 33.09], [-3.35, 2.68, 33.11], [0.19, 6.05, 32.15], [-0.2, 2.06, 32.16], [-1.78, 4.0, 31.6], [2.53, 5.18, 31.59], [1.07, 5.76, 30.64], [-0.77, 2.79, 30.65], [-2.22, 1.74, 30.65], [0.53, 4.03, 30.62], [0.21, 1.56, 29.75], [-0.35, 6.37, 29.71], [2.04, 5.5, 29.12], [-1.37, 3.55, 29.13], [-2.76, 4.05, 28.27], [2.89, 4.29, 28.25], [1.68, 3.04, 28.49], [0.29, 8.27, 27.98], [-0.15, 5.62, 27.47], [-0.36, 1.83, 27.39], [-4.69, 6.81, 46.97], [-1.84, 9.05, 46.97], [-2.34, 9.21, 45.42], [-4.35, 6.38, 45.42], [-5.72, 5.22, 45.27], [-2.96, 7.52, 45.29], [-3.33, 5.18, 44.56], [-3.81, 9.75, 44.55], [-1.33, 8.85, 44.0], [-5.01, 7.22, 44.0], [-6.42, 7.69, 43.01], [-4.41, 10.51, 43.01], [-1.83, 6.54, 42.97], [-7.0, 5.98, 42.99], [-3.44, 9.34, 42.04], [-3.87, 5.37, 42.04], [-5.46, 7.32, 41.52], [-1.09, 8.46, 41.52], [-2.51, 8.99, 40.52], [-4.49, 6.15, 40.53], [-5.87, 5.0, 40.52], [-3.1, 7.29, 40.54], [-3.52, 4.99, 39.54], [-3.93, 9.52, 39.54], [-1.55, 8.62, 39.04], [-5.14, 6.94, 39.04], [-6.56, 7.45, 38.05], [-4.57, 10.3, 38.05], [-1.98, 6.31, 38.04], [-7.16, 5.76, 38.06], [-3.6, 9.13, 37.06], [-4.01, 5.14, 37.07], [-5.61, 7.09, 36.56], [-1.25, 8.24, 36.57], [-2.67, 8.76, 35.57], [-4.65, 5.92, 35.58], [-6.04, 4.77, 35.57], [-3.27, 7.06, 35.59], [-3.68, 4.75, 34.59], [-4.1, 9.28, 34.59], [-1.72, 8.39, 34.09], [-5.31, 6.71, 34.09], [-6.72, 7.22, 33.1], [-4.74, 10.06, 33.1], [-2.15, 6.07, 33.09], [-7.32, 5.52, 33.11], [-3.81, 8.9, 32.05], [-4.15, 4.9, 32.07], [-5.78, 6.84, 31.58], [-1.43, 8.0, 31.6], [-2.82, 8.52, 30.6], [-4.84, 5.67, 30.59], [-6.21, 4.53, 30.61], [-3.48, 6.84, 30.56], [-3.9, 4.42, 29.6], [-4.17, 9.11, 29.52], [-1.96, 8.18, 29.06], [-5.46, 6.33, 29.0], [-6.82, 7.08, 28.06], [-1.07, 6.98, 28.03], [-2.54, 5.81, 28.25], [-3.56, 10.86, 27.84], [2.35, 4.27, 26.57], [-2.27, 4.11, 26.56]], "relaxed_positions_A": [[-1.99, 7.1, 6.79], [-3.97, 5.69, 7.84], [-1.98, 8.31, 8.03], [-3.98, 8.7, 7.94], [-1.99, 7.2, 9.45], [-5.96, 4.43, 9.33], [-3.97, 8.54, 10.83], [-5.95, 5.6, 10.77], [-3.97, 5.75, 10.78], [-5.96, 4.35, 12.19], [-1.99, 7.2, 12.24], [-3.97, 5.69, 13.63], [-1.99, 8.47, 13.63], [-3.97, 8.6, 13.63], [-1.99, 7.2, 15.03], [-5.96, 4.35, 15.07], [-3.97, 8.53, 16.47], [-5.96, 5.62, 16.47], [-3.97, 5.76, 16.47], [-5.96, 4.35, 17.86], [-1.99, 7.2, 17.91], [-3.97, 5.69, 19.3], [-1.99, 8.47, 19.3], [-3.97, 8.6, 19.3], [-2.0, 7.22, 20.69], [-5.96, 4.36, 20.79], [-3.99, 8.55, 22.14], [-5.93, 5.61, 22.16], [-4.0, 5.77, 22.16], [-5.97, 4.42, 23.65], [-1.99, 7.15, 23.59], [-3.94, 5.77, 25.05], [-1.99, 8.42, 24.87], [-3.89, 8.63, 24.98], [-1.77, 7.47, 26.42], [-5.96, 7.1, 6.79], [0.0, 0.01, 7.84], [-5.95, 8.31, 8.03], [-0.0, 3.01, 7.94], [-5.96, 7.2, 9.45], [1.98, 4.43, 9.33], [0.0, 2.85, 10.83], [1.99, 5.6, 10.77], [-0.0, 0.06, 10.78], [1.99, 4.35, 12.19], [-5.96, 7.2, 12.24], [0.0, 0.01, 13.63], [-5.96, 8.47, 13.63], [0.0, 2.92, 13.63], [-5.96, 7.2, 15.03], [1.99, 4.35, 15.07], [0.0, 2.85, 16.47], [1.99, 5.62, 16.47], [0.0, 0.08, 16.47], [1.99, 4.35, 17.86], [-5.96, 7.2, 17.91], [0.0, 0.01, 19.3], [-5.96, 8.47, 19.3], [0.0, 2.92, 19.3], [-5.96, 7.2, 20.71], [2.0, 4.35, 20.76], [0.01, 2.86, 22.13], [2.01, 5.63, 22.17], [0.01, 0.09, 22.16], [2.01, 4.4, 23.6], [-5.91, 7.19, 23.64], [-0.05, 0.09, 25.04], [-6.0, 8.39, 25.0], [0.08, 2.92, 24.93], [-5.95, 7.12, 26.41], [1.98, 7.1, 6.79], [0.0, 5.69, 7.84], [-1.98, 2.63, 8.03], [-3.98, 3.01, 7.94], [-1.99, 1.51, 9.45], [-1.99, 4.43, 9.33], [-3.97, 2.85, 10.83], [-1.98, 5.6, 10.77], [-0.0, 5.75, 10.78], [-1.99, 4.35, 12.19], [-1.99, 1.51, 12.24], [0.0, 5.69, 13.63], [-1.99, 2.78, 13.63], [-3.97, 2.92, 13.63], [-1.99, 1.51, 15.03], [-1.99, 4.35, 15.07], [-3.97, 2.85, 16.47], [-1.99, 5.62, 16.47], [0.0, 5.76, 16.47], [-1.99, 4.35, 17.86], [-1.99, 1.51, 17.91], [0.0, 5.69, 19.3], [-1.99, 2.78, 19.3], [-3.97, 2.92, 19.3], [-1.98, 1.51, 20.65], [-2.0, 4.35, 20.73], [-3.96, 2.85, 22.09], [-1.96, 5.59, 22.12], [-0.02, 5.75, 22.11], [-1.99, 4.42, 23.52], [-2.0, 1.55, 23.39], [-0.05, 5.59, 24.99], [-2.12, 2.67, 24.92], [-4.0, 3.07, 24.81], [1.77, 7.02, 25.95], [-0.72, 3.99, 46.96], [2.13, 6.22, 46.96], [1.63, 6.38, 45.41], [-0.38, 3.55, 45.4], [-1.75, 2.4, 45.26], [1.01, 4.69, 45.28], [0.64, 2.35, 44.55], [0.16, 6.93, 44.54], [2.64, 6.03, 43.99], [-1.04, 4.4, 43.99], [-2.45, 4.86, 42.99], [-0.44, 7.68, 43.0], [2.14, 3.71, 42.96], [-3.03, 3.16, 42.97], [0.53, 6.51, 42.03], [0.1, 2.54, 42.03], [-1.49, 4.49, 41.51], [2.88, 5.64, 41.51], [1.46, 6.17, 40.51], [-0.52, 3.33, 40.52], [-1.9, 2.18, 40.51], [0.87, 4.47, 40.53], [0.45, 2.16, 39.53], [0.04, 6.69, 39.53], [2.42, 5.8, 39.03], [-1.17, 4.12, 39.03], [-2.59, 4.63, 38.04], [-0.6, 7.47, 38.04], [1.99, 3.48, 38.03], [-3.19, 2.93, 38.05], [0.37, 6.31, 37.05], [-0.04, 2.31, 37.05], [-1.64, 4.26, 36.55], [2.72, 5.42, 36.56], [1.3, 5.93, 35.56], [-0.68, 3.09, 35.56], [-2.06, 1.94, 35.56], [0.7, 4.23, 35.57], [0.29, 1.93, 34.58], [-0.12, 6.46, 34.58], [2.25, 5.57, 34.08], [-1.34, 3.88, 34.08], [-2.75, 4.39, 33.08], [-0.76, 7.24, 33.09], [1.83, 3.25, 33.08], [-3.35, 2.7, 33.1], [0.19, 6.07, 32.14], [-0.2, 2.08, 32.16], [-1.78, 4.01, 31.6], [2.53, 5.2, 31.59], [1.07, 5.77, 30.63], [-0.76, 2.8, 30.64], [-2.22, 1.75, 30.65], [0.53, 4.05, 30.63], [0.21, 1.58, 29.76], [-0.35, 6.39, 29.72], [2.04, 5.52, 29.12], [-1.38, 3.57, 29.14], [-2.76, 4.07, 28.27], [2.89, 4.31, 28.24], [1.69, 3.06, 28.49], [0.3, 8.29, 28.0], [-0.14, 5.64, 27.48], [-0.37, 1.89, 27.4], [-4.7, 6.83, 46.96], [-1.84, 9.06, 46.96], [-2.34, 9.22, 45.41], [-4.35, 6.4, 45.4], [-5.72, 5.24, 45.26], [-2.96, 7.54, 45.28], [-3.33, 5.19, 44.55], [-3.81, 9.77, 44.54], [-1.33, 8.87, 43.99], [-5.01, 7.24, 43.99], [-6.42, 7.7, 42.99], [-4.41, 10.53, 43.0], [-1.84, 6.56, 42.96], [-7.0, 6.0, 42.97], [-3.44, 9.35, 42.03], [-3.88, 5.38, 42.03], [-5.46, 7.33, 41.51], [-1.09, 8.48, 41.51], [-2.51, 9.01, 40.51], [-4.49, 6.17, 40.52], [-5.87, 5.02, 40.51], [-3.1, 7.31, 40.53], [-3.52, 5.01, 39.53], [-3.93, 9.53, 39.53], [-1.56, 8.64, 39.03], [-5.14, 6.96, 39.03], [-6.56, 7.47, 38.04], [-4.57, 10.31, 38.04], [-1.98, 6.32, 38.03], [-7.16, 5.77, 38.05], [-3.6, 9.15, 37.05], [-4.01, 5.16, 37.05], [-5.61, 7.1, 36.55], [-1.25, 8.26, 36.56], [-2.67, 8.77, 35.56], [-4.65, 5.93, 35.56], [-6.04, 4.78, 35.56], [-3.27, 7.08, 35.57], [-3.69, 4.77, 34.58], [-4.1, 9.3, 34.58], [-1.72, 8.41, 34.08], [-5.31, 6.72, 34.08], [-6.72, 7.24, 33.08], [-4.74, 10.08, 33.09], [-2.15, 6.09, 33.08], [-7.32, 5.54, 33.1], [-3.8, 8.92, 32.05], [-4.15, 4.92, 32.06], [-5.78, 6.86, 31.58], [-1.43, 8.01, 31.59], [-2.82, 8.54, 30.58], [-4.84, 5.68, 30.58], [-6.2, 4.54, 30.61], [-3.5, 6.87, 30.56], [-3.91, 4.44, 29.59], [-4.16, 9.14, 29.51], [-1.95, 8.2, 29.06], [-5.48, 6.34, 29.0], [-6.83, 7.11, 28.05], [-1.06, 6.99, 28.03], [-2.52, 5.83, 28.26], [-3.57, 10.89, 27.84], [2.35, 4.28, 26.57], [-2.27, 4.13, 26.56]], "largest_force_eV_per_A": 0.082}, "notes_on_the_results": {"warnings": ["BaTiO₃'s bare levels, and so the dipole, are those of its partly filled plane, and may be far from a real surface's. So may the line-up, where the crystals hardly bond.", "The joined cell has rearranged, moving an atom of F in AlF₃ by 2.2 Å, and another search could end elsewhere."]}, "run_times": ["structure search with the learned potential PET-MAD and D3 (233 atoms): 1,299 s on 16 vCPUs (AMD EPYC).", "r²SCAN+rVV10 potentials and edges of a bulk crystal in our DFT code, 2 runs (5 to 8 atoms): 9 to 17 s each on 16 vCPUs (AMD EPYC, Intel Xeon).", "HSE06 band edges of a bulk crystal in our DFT code, 2 runs (5 to 8 atoms): 10 to 19 s each on 16 vCPUs (Intel Xeon).", "r²SCAN+rVV10 relaxation of a slab in our DFT code, 7 runs (105 to 233 atoms): 86 to 833 s each on 16 vCPUs (AMD EPYC).", "r²SCAN+rVV10 single point of a slab in our DFT code, 7 runs (105 to 233 atoms): 48 to 317 s each on 16 vCPUs (AMD EPYC)."]}